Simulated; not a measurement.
{"title": "O dissolved in TiAl, between its sites and at its vacancies", "series": ["Light impurities in TiAl, at Al vacancies", "Light impurities in TiAl, at Ti vacancies", "Light impurities in TiAl, between the sites", "O in intermetallic compounds, at vacancies", "O in intermetallic compounds, between the sites"], "method": "Plane-wave PAW DFT in VASP 6.6.1, in a neutral periodic cell of the ideal crystal, of fixed size, with no spin–orbit coupling. The supercells have no spin, though PBEsol tested the guest's main structures for a moment. The learned potentials PET-MAD-S 1.6 and PET-OMat-S 1.0 proposed structures and shaped the optimiser's steps, and give none of the values. r²SCAN relaxed them with quicker settings: a coarse 2×2×2 k-mesh, a smearing of 0.2 eV, a cutoff of 400 eV, and softer PAW datasets, some with fewer semicore shells. Those also gave the guest's force constants, by central differences with the host held still. Its final energies are single points at 500 eV, with the recommended or harder datasets, on a 5×5×4 mesh in the coarse mesh's density (Harris's energy), extrapolated from a smearing of 0.1 eV to none. For those each structure was given any symmetry that it had within 0.1 Å, and stretched to those datasets' lattice, which was relaxed at 800 eV. r²SCAN+rVV10, PBEsol and RPBE gave single points at those structures on the coarse mesh, stretched to each one's own lattice (for r²SCAN+rVV10 only to first order, by the pressure), and take r²SCAN's correction for the mesh and its force constants. Each relaxed its own gases and elements.", "search": "Each potential relaxed the guest from starts all over the crystal and within 2.8 Å of each vacancy, and shook the lowest forms. Forms with a neighbour of another element in the vacancy, and the guest at that neighbour's site, were also sought. r²SCAN screened the unlike low ones by single points, and relaxed the likeliest. A lower form can be missed, and the guest meets no other defect or guest. Twenty random cases were searched again, harder and from another seed but with the same potentials. They gave no lower interstitial, and one trap that was 0.04 eV lower. ", "definitions": "A solution energy is that of putting one guest atom in the crystal, in the lowest form found, and is positive where that costs energy. It's static unless it has the zero-point energies, of the guest and the gas alone. At a vacancy the guest may take the empty site or lie beside it, and the removed atom joins its own pure element (face-centred cubic Al; hexagonal close-packed Ti), so those energies are lower in a crystal that is poor in that element, and the sites are not for one equilibrium. A binding energy is that gained when an interstitial guest meets a vacancy that is already there. A solubility is the guests per host atom in equilibrium with 1 bar of each named gas, for an ideal gas and guests that don't meet. Above about −2 it only says how far the guest's activity must fall for the solution to be dilute, and any compound that the guest forms with the host would cap it. Values at a temperature count the guest's own harmonic vibrations and its equivalent places, but not the host's vibrations, expansion, melting or changes of phase, which can be worth a decade or two. A relaxation volume is the defect's swelling of the crystal at a fixed shape: the rise in the cell's pressure times its volume, over the bulk modulus for an even scaling of the perfect crystal. A free crystal's can differ much where the crystal is anisotropic or its atoms shift under pressure, and a small one even in sign. The strain energy is roughly what the even swelling would release, and hasn't been taken off.", "known_errors": "We found no sound measurement for this sort of guest and host, so these values are unchecked. In tests, a still finer mesh moved solution and binding energies by up to 0.07 eV (6%) in eight cases, harder datasets at 600 eV by up to 0.04 eV (1%) in six, and a self-consistent density moved five solution energies by up to 0.03 eV (1%). Seventeen metals' vacancies were within 3% of a second program's. The fine mesh's own correction can be 0.6 eV (20 to 60%), so the other methods, which borrow it, aren't wholly independent. The cell's size wasn't tested. Relaxation volumes come from the coarse mesh, and were up to 12% off for five interstitials, and probably about 20% for copper's vacancy, though one doubtful test gave 50%.", "doubts": ["In tests with spin in another program, r²SCAN gave this crystal moments, alone or around a vacancy, which are probably an error of that functional. These runs leave them out."], "host": {"name": "TiAl", "structure": "CuAu type", "space_group": "P4/mmm (123)", "r²SCAN lattice constants, Å": [2.812, 2.812, 4.065], "r²SCAN bulk modulus, under a uniform stretch with no relaxation, GPa": 121, "supercell": "96 sites, about 11 Å or more from their images", "formation energy, eV per atom": {"r²SCAN": -0.45, "r²SCAN+rVV10": -0.45, "PBEsol": -0.41, "RPBE": -0.4}, "r²SCAN mean Bader charges, e": {"Ti": 0.76, "Al": -0.76}}, "forms": {"as an interstitial": {"solution energy, eV": {"from O₂ gas": {"static": {"r²SCAN": -3.66, "r²SCAN+rVV10": -3.78, "PBEsol": -3.73, "RPBE": -3.03}, "with zero-point energies": {"r²SCAN": -3.63, "r²SCAN+rVV10": -3.74, "PBEsol": -3.69, "RPBE": -2.99}}, "from H₂O, leaving H₂": {"static": {"r²SCAN": -1.17, "r²SCAN+rVV10": -1.29, "PBEsol": -1.09, "RPBE": -0.66}, "with zero-point energies": {"r²SCAN": -1.39, "r²SCAN+rVV10": -1.51, "PBEsol": -1.31, "RPBE": -0.87}}}, "agreement": "r²SCAN, r²SCAN+rVV10, PBEsol and RPBE put the static solution energy from O₂ gas from -3.78 to -3.03 eV, a spread of 20% of r²SCAN's value.", "log₁₀ of the solubility in this form": {"under O₂": {"100 °C": {"r²SCAN": 44.5, "r²SCAN+rVV10": 46.0, "PBEsol": 45.4, "RPBE": 35.9}, "400 °C": {"r²SCAN": 22.5, "r²SCAN+rVV10": 23.4, "PBEsol": 23.0, "RPBE": 17.8}, "800 °C": {"r²SCAN": 12.5, "r²SCAN+rVV10": 13.0, "PBEsol": 12.8, "RPBE": 9.5}}, "under H₂O and H₂": {"100 °C": {"r²SCAN": 16.2, "r²SCAN+rVV10": 17.7, "PBEsol": 15.0, "RPBE": 9.1}, "400 °C": {"r²SCAN": 8.0, "r²SCAN+rVV10": 8.9, "PBEsol": 7.4, "RPBE": 4.1}, "800 °C": {"r²SCAN": 4.4, "r²SCAN+rVV10": 4.9, "PBEsol": 4.0, "RPBE": 1.9}}}, "r²SCAN's lowest form": {"form": "The guest lies 1.58 Å from the nearest site, which is one of Al.", "guest's nearest atoms' distances, Å": {"Al": [1.82], "Ti": [2.07, 2.07, 2.07, 2.07]}, "guest's Bader charge, e": -1.62, "guest's Bader volume, Å³": 10.5, "quanta of the guest's vibrations, meV": [56, 56, 57], "relaxation volume, Å³": 6.0, "strain energy of the fixed cell, eV": 0.01, "atoms around the guest (x y z from it, Å)": "Al 0.00 0.00 1.82; Ti -1.43 -1.43 -0.45; Ti -1.43 1.43 -0.45; Ti 1.43 -1.43 -0.45; Ti 1.43 1.43 -0.45; Al 0.00 0.00 -2.64; Al -2.85 0.00 1.61; Al 2.85 0.00 1.61; Al 0.00 2.85 1.61; Al 0.00 -2.85 1.61"}}, "at the Al vacancy": {"lone vacancy's formation energy, eV": {"r²SCAN": 3.06, "r²SCAN+rVV10": 3.13, "PBEsol": 2.88, "RPBE": 2.72}, "solution energy, with the making of the vacancy, eV": {"from O₂ gas": {"static": {"r²SCAN": -2.06, "r²SCAN+rVV10": -2.12, "PBEsol": -2.24, "RPBE": -1.7}, "with zero-point energies": {"r²SCAN": -2.03, "r²SCAN+rVV10": -2.09, "PBEsol": -2.21, "RPBE": -1.67}}, "from H₂O, leaving H₂": {"static": {"r²SCAN": 0.43, "r²SCAN+rVV10": 0.37, "PBEsol": 0.4, "RPBE": 0.66}, "with zero-point energies": {"r²SCAN": 0.2, "r²SCAN+rVV10": 0.15, "PBEsol": 0.17, "RPBE": 0.45}}}, "binding energy, eV": {"static": {"r²SCAN": 1.46, "r²SCAN+rVV10": 1.47, "PBEsol": 1.39, "RPBE": 1.39}, "with zero-point energies": {"r²SCAN": 1.47, "r²SCAN+rVV10": 1.48, "PBEsol": 1.4, "RPBE": 1.4}}, "agreement": "r²SCAN, r²SCAN+rVV10, PBEsol and RPBE put the static binding energy from 1.39 to 1.47 eV, a spread of 5% of r²SCAN's value.", "log₁₀ of the vacancies per host atom that would trap half of the guests": {"100 °C": {"r²SCAN": -20.8, "r²SCAN+rVV10": -20.9, "PBEsol": -19.8, "RPBE": -19.9}, "400 °C": {"r²SCAN": -12.0, "r²SCAN+rVV10": -12.0, "PBEsol": -11.4, "RPBE": -11.4}, "800 °C": {"r²SCAN": -7.9, "r²SCAN+rVV10": -7.9, "PBEsol": -7.5, "RPBE": -7.6}}, "in r²SCAN": {"form": "The guest lies 1.89 Å from the nearest site, which is one of Al. Site with no atom of its own within 0.7 Å: Ti (1.9 Å from the guest). An atom of Ti (2.1 Å from the guest) stands on a site of Al.", "guest's nearest atoms' distances, Å": {"Al": [1.91], "Ti": [2.04, 2.04, 2.1, 2.14]}, "guest's Bader charge, e": -1.56, "guest's Bader volume, Å³": 12.0, "quanta of the guest's vibrations, meV": [44, 55, 58], "relaxation volume, Å³": 0.1, "strain energy of the fixed cell, eV": 0.0, "atoms around the guest (x y z from it, Å)": "Al 0.01 0.01 1.91; Ti 1.48 -1.40 -0.13; Ti -1.40 1.48 -0.13; Ti 0.00 0.00 -2.10; Ti 1.51 1.51 -0.15; Al 0.08 -2.81 1.90; Al -2.81 0.08 1.90; Al 2.90 0.06 1.88; Al 0.06 2.90 1.88"}}, "at the Ti vacancy": {"lone vacancy's formation energy, eV": {"r²SCAN": 2.07, "r²SCAN+rVV10": 2.14, "PBEsol": 1.97, "RPBE": 1.8}, "solution energy, with the making of the vacancy, eV": {"from O₂ gas": {"static": {"r²SCAN": -2.09, "r²SCAN+rVV10": -2.14, "PBEsol": -2.19, "RPBE": -1.68}, "with zero-point energies": {"r²SCAN": -2.07, "r²SCAN+rVV10": -2.12, "PBEsol": -2.17, "RPBE": -1.65}}, "from H₂O, leaving H₂": {"static": {"r²SCAN": 0.4, "r²SCAN+rVV10": 0.35, "PBEsol": 0.44, "RPBE": 0.69}, "with zero-point energies": {"r²SCAN": 0.17, "r²SCAN+rVV10": 0.11, "PBEsol": 0.21, "RPBE": 0.47}}}, "binding energy, eV": {"static": {"r²SCAN": 0.5, "r²SCAN+rVV10": 0.5, "PBEsol": 0.43, "RPBE": 0.45}, "with zero-point energies": {"r²SCAN": 0.52, "r²SCAN+rVV10": 0.52, "PBEsol": 0.45, "RPBE": 0.47}}, "agreement": "r²SCAN, r²SCAN+rVV10, PBEsol and RPBE put the static binding energy from 0.43 to 0.50 eV, a spread of 14% of r²SCAN's value.", "log₁₀ of the vacancies per host atom that would trap half of the guests": {"100 °C": {"r²SCAN": -7.7, "r²SCAN+rVV10": -7.8, "PBEsol": -6.8, "RPBE": -7.0}, "400 °C": {"r²SCAN": -4.7, "r²SCAN+rVV10": -4.7, "PBEsol": -4.2, "RPBE": -4.3}, "800 °C": {"r²SCAN": -3.3, "r²SCAN+rVV10": -3.3, "PBEsol": -2.9, "RPBE": -3.0}}, "in r²SCAN": {"form": "The guest lies 1.89 Å from the nearest site, which is one of Ti. Site with no atom of its own within 0.7 Å: Ti (1.9 Å from the guest).", "guest's nearest atoms' distances, Å": {"Al": [2.02, 2.02], "Ti": [2.04, 2.04, 2.16]}, "guest's Bader charge, e": -1.63, "guest's Bader volume, Å³": 12.6, "quanta of the guest's vibrations, meV": [34, 44, 61], "relaxation volume, Å³": -2.4, "strain energy of the fixed cell, eV": 0.0, "atoms around the guest (x y z from it, Å)": "Al 0.02 0.02 2.02; Al 0.02 0.02 -2.02; Ti -1.38 1.50 0.00; Ti 1.50 -1.38 0.00; Ti 1.53 1.53 0.00; Al -2.79 0.08 2.03; Al 0.08 -2.79 2.03; Al -2.79 0.08 -2.03; Al 0.08 -2.79 -2.03"}}}, "run_times": ["a perfect crystal, relaxed in r²SCAN in VASP, 4 runs (1 to 2 atoms): 39 to 251 s each on 32 vCPUs (AMD EPYC).", "a perfect crystal, relaxed in PBEsol in VASP, 3 runs (1 to 2 atoms): 27 to 151 s each on 32 vCPUs (AMD EPYC, Intel Xeon).", "a perfect crystal, relaxed in RPBE in VASP, 3 runs (1 to 2 atoms): 27 to 138 s each on 32 vCPUs (AMD EPYC).", "a perfect crystal, relaxed in r²SCAN+rVV10 in VASP, 3 runs (1 to 2 atoms): 52 to 262 s each on 32 vCPUs (AMD EPYC).", "a reference gas, relaxed in r²SCAN in VASP, with its vibrations, 3 runs (2 to 3 atoms): 197 to 478 s each on 16 vCPUs (AMD EPYC).", "a reference gas, relaxed in PBEsol in VASP, with its vibrations, 3 runs (2 to 3 atoms): 195 to 297 s each on 16 vCPUs (AMD EPYC, Intel Xeon).", "a reference gas, relaxed in RPBE in VASP, with its vibrations, 3 runs (2 to 3 atoms): 90 to 297 s each on 16 vCPUs (AMD EPYC, Intel Xeon).", "a reference gas, relaxed in r²SCAN+rVV10 in VASP, with its vibrations, 3 runs (2 to 3 atoms): 550 to 1,077 s each on 16 vCPUs (AMD EPYC).", "single points in r²SCAN and r²SCAN+rVV10 in VASP, with Bader charges by critic2, and r²SCAN's levels on the fine mesh, 8 runs (95 to 97 atoms): 2,864 to 6,187 s each on 32 vCPUs (AMD EPYC, Intel Xeon).", "a PBEsol single point in VASP, on the coarse mesh, 8 runs (95 to 97 atoms): 391 to 641 s each on 16 vCPUs (AMD EPYC, Intel Xeon).", "a RPBE single point in VASP, on the coarse mesh, 8 runs (95 to 97 atoms): 529 to 754 s each on 16 vCPUs (AMD EPYC).", "a search for forms and paths with the learned potential PET-MAD-S 1.6, which only proposes structures (97 atoms): 1,042 s on 8 vCPUs (AMD EPYC).", "a search for forms and paths with the learned potential PET-OMat-S 1.0, which only proposes structures (97 atoms): 1,114 s on 8 vCPUs (AMD EPYC).", "the choice of the next runs, with any further paths from the learned potential PET-MAD-S 1.6, 12 runs: 2 to 4 s each on 4 vCPUs (AMD EPYC, Intel Xeon).", "a r²SCAN single point in VASP, to screen a proposed structure, 31 runs (95 to 97 atoms): 530 to 2,415 s each on 16 vCPUs (AMD EPYC, Intel Xeon).", "a r²SCAN relaxation in VASP, with the guest's force constants, 6 runs (96 to 97 atoms): 1,389 to 3,852 s each on 32 vCPUs (AMD EPYC, Intel Xeon).", "a r²SCAN search for a saddle in VASP, with the guest's force constants and a descent to its ends, 3 runs (97 atoms): 2,307 to 7,663 s each on 32 vCPUs (AMD EPYC).", "a r²SCAN search for a saddle in VASP, from an elastic band, with the guest's force constants and a descent to its ends (97 atoms): 11,276 s on 32 vCPUs (AMD EPYC).", "PBEsol single points in VASP, with and without spin, 4 runs (96 to 97 atoms): 1,262 to 1,752 s each on 16 vCPUs (AMD EPYC, Intel Xeon).", "a search for single sites' forms with the learned potential PET-MAD-S 1.6, which only proposes structures, 2 runs (95 atoms): 274 to 275 s each on 4 vCPUs (AMD EPYC).", "a search for single sites' forms with the learned potential PET-OMat-S 1.0, which only proposes structures, 2 runs (95 atoms): 157 to 168 s each on 4 vCPUs (AMD EPYC).", "a r²SCAN relaxation in VASP, 3 runs (95 atoms): 1,170 to 1,237 s each on 32 vCPUs (AMD EPYC, Intel Xeon).", "a search for the guest's forms at a vacancy with the learned potential PET-MAD-S 1.6, which only proposes structures, 4 runs (96 atoms): 164 to 209 s each on 8 vCPUs (AMD EPYC).", "a search for the guest's forms at a vacancy with the learned potential PET-OMat-S 1.0, which only proposes structures, 2 runs (96 atoms): 138 to 143 s each on 8 vCPUs (AMD EPYC)."]}